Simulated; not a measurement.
{"property": "local vibrational modes of a defect", "host": "hexagonal La₂O₃", "formula": "La2O3", "defect": "Zr on a site of La paired with an interstitial H", "symbol": "Zr_La–H_i", "charge": "+2", "space_group_of_the_host": "P-3m1", "series": ["Local modes of an interstitial H paired with another defect, in hexagonal La₂O₃", "Local modes of Zr_La–H_i in hexagonal La₂O₃, by charge", "Local modes of Zr_La–H_i(+2) across hosts"], "method": "Every value is calculated by DFT, and not measured, in the plane-wave PAW program VASP 6.6.1, and is in the meta-GGA r²SCAN unless it's under another method's name. The cell has 70 sites, on the lattice of r²SCAN in our DFT code, with one mean-value k-point, a cutoff of 500 eV and the PAW files H_GW, La_GW, O_GW_new and Zr_sv_GW. Its charge has a uniform background, and its forces no correction for that. Each run began with a rough one in PBEsol, from neutral atoms, whose mismatch in charge can set off a BRMIX warning there. The form and spin that it starts from were the lowest at this charge in HSE06, in a search of many sites, shapes and spins in our DFT code, on an earlier build, in which this charge is stable for some Fermi levels. That leaves out states whose carrier spreads into the host's bands. Such a search misses a lower form in about 4% of cases. r²SCAN relaxed that start, and moved the light atom (H#1) by ±0.02 Å along three axes. The other force constants began as the perfect supercell's in r²SCAN, with guessed springs for new bonds. Those that a local mode needs were then calculated, by further moves along it, until at least 95% of it lay along calculated moves. That analysis is by our own code. To compare methods, the screened hybrid HSE06 and the GGAs PBEsol and RPBE were each set to relax the defect in that cell, and to move it there along the highest of those modes, up to three (only the highest of a degenerate set), allowing for a small change in their shape. All keep that one lattice. Each method's own would change its values. A stretch's anharmonic levels solve Schrödinger's equation on r²SCAN's curve along that mode alone. That leaves out its coupling to bends, rotation and the neighbours' own motion, which matters most for H between two atoms or in a strong hydrogen bond. There is no dispersion term, spin–orbit coupling, temperature or zero-point expansion of the lattice.", "lab_check": "For modes of H, r²SCAN passed a check against 43 measured lines, mostly stretches, in Si, Ge, III–V and II–VI compounds and oxides. Taking the anharmonic fundamental where one is given, it was 3.3% off on average and 12% at worst, and its changes between defects in one host were 15% off, with the right sign in all 61 that were over 3%. Ten of those stretches have only a harmonic value, which was 5% too high on average. With the same anharmonic shifts, HSE06 was about 4% off (mostly too high), PBEsol 6% (mostly too low) and RPBE 3%. Over both H and heavier atoms, 45 isotope shifts were 4.6% off. Most of the measured lines were read in abstracts, reviews and tables, and no mode in a gap of the host's bands was among them.", "known_error": "In 95 defects in oxides, nitrides and other crystals with wide gaps, a cell of about twice this size changed local modes by 0.5% on average and 2.6% at most, but for one that relaxed otherwise. A 2×2×2 k-mesh changed those of about 120 defects by 0.2% on average and 3% at most. Harder PAW files at 950 eV changed 115 defects' modes by 0.5% on average and 7% at most. Moving every atom changed three defects' by at most 0.2%. A mode near a band's edge can count as local in one cell and not in another, and one can be missed if it's weakly localised, above all in a gap, or if it lies mostly on a displaced neighbour. Under 1,000 cm⁻¹ HSE06's values, which come from its forces, are now and then rough. ", "definitions": "A local mode here lies outside the perfect crystal's phonon bands (over 1% above their top, or in a gap and 2.5% clear of them), and has at least 30% of its kinetic energy on the light atoms and their neighbours. The defect's other atoms may have modes of their own, which are given apart, and only where they were calculated and lie over 2% above the bands. The point group is that of the atoms within about 3 Å of the defect, to 0.05 Å. Modes that it makes degenerate are given as one, at their mean, since the cell's shape and its k-points can split them, and can lower the point group too. Wavenumbers are harmonic unless they're called anharmonic, and are for each element's commonest isotope. Whether a mode shows in infrared absorption or Raman scattering isn't calculated. A light atom's force constants and own wavenumbers are with every other atom held, along its three principal axes, and aren't lines of a spectrum. Its quartiles are those of the wavenumbers among which its kinetic energy along that axis is shared once all atoms move. Inside the host's bands these are rough, since they rest mostly on the perfect crystal's force constants, and are no sharp lines. A small v is a vacancy.", "notes": ["In the search r²SCAN preferred a somewhat different structure, so in r²SCAN this one may be metastable.", "The partly guessed force constants suggest a further mode above the host's bands, on the defect's other atoms. It wasn't calculated, and may be false."], "structure_in_r²SCAN": {"shape": "One Zr lies 0.40 Å from a 7-fold site of La, with 5 O at 2.04 to 2.14 Å and 1 H at 2.50 Å. One H lies between the sites, with 1 O at 0.99 Å. Those two atoms are 2.50 Å apart. Of the host's other atoms, these have drawn together: O–La from 3.68 to 2.95 Å. Of the host's other atoms, these have drawn apart: La–O from 2.45 to 3.46 Å.", "point_group": "C1", "atoms_Å": {"H#1": "0.000 0.000 0.000", "O#2": "0.767 0.091 0.617", "Zr#3": "-1.527 1.484 -1.311", "La#4": "0.524 -2.296 -0.993", "La#5": "-1.521 -1.111 1.965", "O#6": "-1.318 -0.502 -0.916"}, "largest_force_left_eV/Å": 0.005}, "electrons_in_r²SCAN": {"net_spin_μB": 0, "least_gap_within_one_spin_at_the_k_point_eV": 4.26, "energies_of_other_net_spins_above_it_unrelaxed_eV": {"2 μB": 4.31}}, "top_of_the_host's_phonon_bands_in_r²SCAN": "552 cm⁻¹, from the force constants of a perfect cell of 120 sites. Those lack the long-range field of the longest longitudinal optical waves, which may lie higher, or in a gap. Without that field a gap among the optical bands can also close, and a mode in it then isn't listed.", "local_modes": [{"r²SCAN_wavenumber_cm⁻¹": 3176, "degeneracy": 1, "lies": "475% above the host's phonon bands", "motion": "It mainly stretches O#2–H#1.", "shares_of_its_kinetic_energy": {"H#1": 0.94, "O#2": 0.06}, "moves_for_a_longest_of_1": {"H#1": "-0.77 -0.05 -0.63", "O#2": "0.05 0.01 0.04"}, "changes_of_bonds_with_those_moves": {"H#1–O#2": 1.06, "H#1–Zr#3": -0.77, "H#1–La#4": -0.13}, "direction_of_H#1's_move": "51° from the c axis", "isotopes_in_r²SCAN": [{"change": "D in place of H at H#1", "wavenumber_cm⁻¹": 2318, "shift_cm⁻¹": -857.8, "ratio_of_H's_to_D's": 1.37}, {"change": "¹⁸O in place of ¹⁶O at O#2", "wavenumber_cm⁻¹": 3164, "shift_cm⁻¹": -11.3}], "anharmonic_in_r²SCAN": {"fundamental_cm⁻¹": "not given, as the stretch pulls on the neighbours too hard for one coordinate to describe it, which makes its harmonic value rough too", "change_in_O#2–H#1_in_Å_and_energy_in_eV": ["-0.269 2.959", "-0.135 0.474", "0.000 0.000", "0.135 0.218", "0.269 0.589", "0.404 0.891", "0.538 1.070", "0.673 1.193"]}, "by_method_cm⁻¹": {"r²SCAN": 3176, "HSE06": 3247, "PBEsol": 2877, "RPBE": 3092}, "methods'_range_as_%_of_their_mean": 12.0}, {"r²SCAN_wavenumber_cm⁻¹": 1094, "degeneracy": 1, "lies": "98% above the host's phonon bands", "motion": "H#1 moves across its bond to O#2: a bend, or wag.", "shares_of_its_kinetic_energy": {"H#1": 0.98}, "moves_for_a_longest_of_1": {"H#1": "-0.21 0.97 0.15"}, "changes_of_bonds_with_those_moves": {"H#1–Zr#3": -0.63, "H#1–La#4": 0.97, "H#1–La#5": 0.17}, "direction_of_H#1's_move": "81° from the c axis", "isotopes_in_r²SCAN": [{"change": "D in place of H at H#1", "wavenumber_cm⁻¹": 785, "shift_cm⁻¹": -308.3, "ratio_of_H's_to_D's": 1.393}], "by_method_cm⁻¹": {"r²SCAN": 1094, "HSE06": 1125, "PBEsol": 1102, "RPBE": 1071}, "methods'_range_as_%_of_their_mean": 4.9}, {"r²SCAN_wavenumber_cm⁻¹": 905, "degeneracy": 1, "lies": "64% above the host's phonon bands", "motion": "H#1 moves across its bond to O#2: a bend, or wag.", "shares_of_its_kinetic_energy": {"H#1": 0.96, "O#2": 0.02}, "moves_for_a_longest_of_1": {"H#1": "0.60 0.24 -0.76"}, "changes_of_bonds_with_those_moves": {"H#1–Zr#3": -0.18, "H#1–La#4": -0.2, "H#1–La#5": 0.99}, "direction_of_H#1's_move": "40° from the c axis", "isotopes_in_r²SCAN": [{"change": "D in place of H at H#1", "wavenumber_cm⁻¹": 655, "shift_cm⁻¹": -250.0, "ratio_of_H's_to_D's": 1.381}], "by_method_cm⁻¹": {"r²SCAN": 905, "HSE06": 960, "PBEsol": 955, "RPBE": 893}, "methods'_range_as_%_of_their_mean": 7.2}], "light_atoms_in_r²SCAN": [{"atom": "H#1", "neighbours_Å": {"O#2": 0.988, "Zr#3": 2.5, "La#4": 2.556, "La#5": 2.721}, "nearest_N_O_or_F_that_it_faces": "O#6, at 1.68 Å from it and 2.65 Å from O#2, with an angle of 167° at the H", "principal_axes": [{"axis": "-0.77 -0.05 -0.63", "force_constant_eV/Å²": 35.0, "own_wavenumber_cm⁻¹": 3074, "quartiles_cm⁻¹": [3180, 3180, 3180]}, {"axis": "0.20 -0.97 -0.17", "force_constant_eV/Å²": 4.34, "own_wavenumber_cm⁻¹": 1082, "quartiles_cm⁻¹": [1090, 1090, 1090]}, {"axis": "-0.60 -0.26 0.76", "force_constant_eV/Å²": 2.94, "own_wavenumber_cm⁻¹": 891, "quartiles_cm⁻¹": [910, 910, 910]}], "harmonic_zero_point_energy_saved_by_D_meV": 89}], "bonds_by_method_Å": {"H#1–O#2": {"r²SCAN": 0.988, "HSE06": 0.984, "PBEsol": 1.014, "RPBE": 0.996}, "H#1···O#6": {"r²SCAN": 1.682, "HSE06": 1.673, "PBEsol": 1.614, "RPBE": 1.681}}, "host_crystal": {"primitive_cell_Å": ["3.9352 0.0000 0.0000", "-1.9676 3.4080 0.0000", "0.0000 0.0000 6.1270"], "supercell_matrices": {"70 sites": [[2, -1, 0], [-1, -3, -1], [1, 3, -1]]}}, "run_times": ["r²SCAN relaxation, force constants and local modes, in VASP, in the small cell (71 atoms): 5,973 s on 16 vCPUs (Intel Xeon).", "HSE06 relaxation and displacements, in VASP, in the small cell (71 atoms): 7,474 s on 32 vCPUs (Intel Xeon).", "PBEsol relaxation and displacements, in VASP, in the small cell (71 atoms): 2,331 s on 16 vCPUs (AMD EPYC).", "RPBE relaxation and displacements, in VASP, in the small cell (71 atoms): 1,356 s on 16 vCPUs (Intel Xeon).", "r²SCAN single point at another spin, in VASP, in the small cell (71 atoms): 594 s on 16 vCPUs (Intel Xeon)."]}